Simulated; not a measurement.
{"series": "Paramagnetic pairs with B on a site of Si in β-Si₃N₄, at the charge -1", "what_changes": "its partner (a small v is a vacancy)", "about": "These values are gathered from the members' own records, and the series may have further members that aren't given here. A pair of members is compared in the methods that have both. The methods disagree on it if two put it in opposite orders, each by more than any stated margin, and it's otherwise too close to tell if one is within that margin. Signs are counted likewise. A percentage is null where the mean size is within the margin. Agreement between methods doesn't show that they're right.", "quantities": [{"quantity": "the principal hyperfine coupling of ¹⁴N, for the shell and along the axis where it's largest in HSE06, in MHz", "methods_and_checks": ["These are calculated by DFT in VASP, in HSE06, a dielectric-dependent PBE0, r²SCAN and PBEsol, all at HSE06's static structure, with no spin–orbit coupling. Even in the hybrids, a small isotropic part can be off by tens of per cent or more for that reason, as each record's tests on radicals show. Each cell has one k-point. For the same spin density a coupling goes as 1/S. Against measured couplings, HSE06's median error in size was 7% for nuclei other than transition-metal guests' own, which passed our check, and 39% for those, which missed it: d³ and d⁵ ions were too small, and the d⁷ and d⁸ ions of Co, Ni and Cu too large."], "members": [{"member": "Al_Si, S = 1/2", "HSE06": 105.0, "DD-PBE0": 105.0, "r²SCAN": 124.0, "PBEsol": 77.3}, {"member": "B_Si, S = 1/2", "HSE06": 117.0, "DD-PBE0": 117.0, "r²SCAN": 139.0, "PBEsol": 89.6}, {"member": "C_N, S = 1/2", "note": "on site 1 of N's 2 kinds (3 Si at a mean 1.73 Å in the crystal)", "HSE06": 11.9, "DD-PBE0": 11.8, "r²SCAN": 13.7, "PBEsol": 11.6}, {"member": "H_i, S = 1/2", "note": "never the lowest charge", "HSE06": 14.9, "DD-PBE0": 14.9, "r²SCAN": 17.9, "PBEsol": 13.9}, {"member": "O_N, S = 1/2", "note": "on site 2 of N's 2 kinds (3 Si at a mean 1.74 Å in the crystal); never the lowest charge", "HSE06": 20.8, "DD-PBE0": 20.8, "r²SCAN": 21.9, "PBEsol": 20.2}, {"member": "P_Si, S = 1/2", "note": "never the lowest charge", "HSE06": 70.0, "DD-PBE0": 70.1, "r²SCAN": 72.8, "PBEsol": 65.1}, {"member": "v_N, S = 1/2", "note": "on site 1 of N's 2 kinds (3 Si at a mean 1.73 Å in the crystal); never the lowest charge", "HSE06": 64.2, "DD-PBE0": 64.3, "r²SCAN": 66.8, "PBEsol": 59.8}], "agreement": {"margin": 1.0, "all methods": {"on_each_member's_sign": {"agree": 7, "disagree": 0}, "on_each_pair's_order": {"agree": 21, "disagree": 0}}, "DD-PBE0 against HSE06": {"on_each_member's_sign": {"agree": 7, "disagree": 0}, "on_each_pair's_order": {"agree": 21, "disagree": 0}, "mean_difference": 0.0143, "mean_absolute_difference_as_percent_of_the_mean_size": 0.1, "mean_absolute_difference_in_changes_between_members_as_percent_of_their_mean_size": 0.1}, "r²SCAN against HSE06": {"on_each_member's_sign": {"agree": 7, "disagree": 0}, "on_each_pair's_order": {"agree": 21, "disagree": 0}, "mean_difference": 7.47, "mean_absolute_difference_as_percent_of_the_mean_size": 13.0, "mean_absolute_difference_in_changes_between_members_as_percent_of_their_mean_size": 17.9}, "PBEsol against HSE06": {"on_each_member's_sign": {"agree": 7, "disagree": 0}, "on_each_pair's_order": {"agree": 21, "disagree": 0}, "mean_difference": -9.47, "mean_absolute_difference_as_percent_of_the_mean_size": 16.4, "mean_absolute_difference_in_changes_between_members_as_percent_of_their_mean_size": 25.6}}}, {"quantity": "the principal hyperfine coupling of ²⁹Si, for the shell and along the axis where it's largest in HSE06, in MHz", "methods_and_checks": ["These are calculated by DFT in VASP, in HSE06, a dielectric-dependent PBE0, r²SCAN and PBEsol, all at HSE06's static structure, with no spin–orbit coupling. Even in the hybrids, a small isotropic part can be off by tens of per cent or more for that reason, as each record's tests on radicals show. Each cell has one k-point. For the same spin density a coupling goes as 1/S. Against measured couplings, HSE06's median error in size was 7% for nuclei other than transition-metal guests' own, which passed our check, and 39% for those, which missed it: d³ and d⁵ ions were too small, and the d⁷ and d⁸ ions of Co, Ni and Cu too large."], "members": [{"member": "Al_Si, S = 1/2", "HSE06": 30.7, "DD-PBE0": 30.6, "r²SCAN": 30.1, "PBEsol": 23.0}, {"member": "B_Si, S = 1/2", "HSE06": 35.6, "DD-PBE0": 35.4, "r²SCAN": 35.3, "PBEsol": 28.2}, {"member": "C_N, S = 1/2", "note": "on site 1 of N's 2 kinds (3 Si at a mean 1.73 Å in the crystal)", "HSE06": 45.8, "DD-PBE0": 45.7, "r²SCAN": 45.5, "PBEsol": 37.6}, {"member": "H_i, S = 1/2", "note": "never the lowest charge", "HSE06": -3.87, "DD-PBE0": -3.91, "r²SCAN": -4.68, "PBEsol": -4.32}, {"member": "O_N, S = 1/2", "note": "on site 2 of N's 2 kinds (3 Si at a mean 1.74 Å in the crystal); never the lowest charge", "HSE06": -144.0, "DD-PBE0": -144.0, "r²SCAN": -151.0, "PBEsol": -149.0}, {"member": "P_Si, S = 1/2", "note": "never the lowest charge", "HSE06": -98.5, "DD-PBE0": -98.1, "r²SCAN": -103.0, "PBEsol": -109.0}, {"member": "v_N, S = 1/2", "note": "on site 1 of N's 2 kinds (3 Si at a mean 1.73 Å in the crystal); never the lowest charge", "HSE06": -1028.0, "DD-PBE0": -1031.0, "r²SCAN": -1036.0, "PBEsol": -922.0}], "agreement": {"margin": 1.0, "all methods": {"on_each_member's_sign": {"agree": 7, "disagree": 0}, "on_each_pair's_order": {"agree": 21, "disagree": 0}}, "DD-PBE0 against HSE06": {"on_each_member's_sign": {"agree": 7, "disagree": 0}, "on_each_pair's_order": {"agree": 21, "disagree": 0}, "mean_difference": -0.434, "mean_absolute_difference_as_percent_of_the_mean_size": 0.3, "mean_absolute_difference_in_changes_between_members_as_percent_of_their_mean_size": 0.3}, "r²SCAN against HSE06": {"on_each_member's_sign": {"agree": 7, "disagree": 0}, "on_each_pair's_order": {"agree": 21, "disagree": 0}, "mean_difference": -3.07, "mean_absolute_difference_as_percent_of_the_mean_size": 1.6, "mean_absolute_difference_in_changes_between_members_as_percent_of_their_mean_size": 1.1}, "PBEsol against HSE06": {"on_each_member's_sign": {"agree": 7, "disagree": 0}, "on_each_pair's_order": {"agree": 21, "disagree": 0}, "mean_difference": 9.54, "mean_absolute_difference_as_percent_of_the_mean_size": 10.5, "mean_absolute_difference_in_changes_between_members_as_percent_of_their_mean_size": 9.9}}}]}